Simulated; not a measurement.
{"property": "segregation of a dopant, solute or vacancy to a planar fault", "host": "BN", "host_structure": "zinc-blende", "fault": "intrinsic stacking fault on (1 1 1)", "guest": "Ge on a site of B, at a charge of +1", "series": ["Guests on sites of B at the intrinsic stacking fault on (1 1 1) in zinc-blende BN"], "definition": "A segregation energy is that of the cell with the guest at a site, less that with it at the reference, 10.7 Å from the fault's middle. A negative one means that the fault binds the guest. The cell has a uniform background of opposite charge, and no free carriers. The record is for this charge alone, which needn't be the stable one. The fault is polar: in r²SCAN an electron's potential energy steps by +0.083 eV across it, as the height rises towards the cation face. So a positive guest lies 0.083 eV higher anywhere below the fault, until free carriers screen the step. Its energies are shifted to count from the crystal on the other side, with the repeated cell's own field taken out. Every method takes r²SCAN's step, so they agree more than they otherwise would.", "method": "r²SCAN, with plane waves and PAW, in a fixed periodic cell of 264 sites, in which the faults lie 23 Å apart and the guest 8.8 Å from its images. The learned potential PET-MAD, which knows no charge, relaxed 24 starts, with the guest or its neighbours pushed off each site. r²SCAN relaxed every atom, from each ideal site, shaken and without symmetry. The plane waves faded out smoothly about a cutoff of 510 eV, with Gaussian smearing of 0.01 eV, and energies are taken to zero width. The k-mesh was 3×3×1, shifted off Γ. The DFT code's search for lower electronic states ran on each final structure, and included magnetic ones. HSE06 and PBEsol repeated the main sites as single points on r²SCAN's structures, at 480 and 480 eV. The structures were scaled by 0.999 for PBEsol, which brings the pure host to that functional's own volume. There is no spin–orbit coupling, and no vibration or temperature. Neighbours are listed out to 1.91 Å, or to 1.22 times the nearest one's distance if that is more.", "known_errors": "No segregation energy has been checked against a measurement. Wider or longer cells moved ten guests' energies by 0.003 eV (3%) on average, and at most by 0.019. A search with about three times the starts, and harder shakes, changed one of 32 cases drawn at random by over 0.01 eV: an interstitial H, by 0.08. None of those guests had a lone pair.", "segregation_energy_on_the_site_nearest_the_fault's_middle_eV": {"r2SCAN": -0.242, "HSE06": -0.233, "PBEsol": -0.23}, "agreement": "The methods agree on the sign. They span 0.012, or 5% of their mean size.", "sites": [{"height_ang": 0.26, "segregation_energy_eV": {"r2SCAN": -0.242, "HSE06": -0.233, "PBEsol": -0.23}, "r2SCAN": {"without_the_guest": {"stacking": "hexagonal", "neighbours_ang": "3 N at 1.566, 1 N at 1.574", "bader_charge_e": 2.26}, "neighbours_ang": "4 N at 1.762", "move_off_the_site_ang": 0.0, "bader_charge_e": 2.21, "gap_on_a_mesh_that_misses_the_band_edges_eV": 5.26}}, {"height_ang": -1.84, "segregation_energy_eV": {"r2SCAN": -0.049, "HSE06": -0.04, "PBEsol": -0.048}, "r2SCAN": {"without_the_guest": {"stacking": "hexagonal", "neighbours_ang": "3 N at 1.564, 1 N at 1.575", "bader_charge_e": 2.26}, "neighbours_ang": "4 N at 1.758", "move_off_the_site_ang": 0.01, "bader_charge_e": 2.2, "gap_on_a_mesh_that_misses_the_band_edges_eV": 5.05}}, {"height_ang": 2.36, "segregation_energy_eV": {"r2SCAN": -0.148}, "r2SCAN": {"without_the_guest": {"stacking": "cubic", "neighbours_ang": "4 N at 1.564", "bader_charge_e": 2.27}, "neighbours_ang": "4 N at 1.759", "move_off_the_site_ang": 0.01, "bader_charge_e": 2.22, "gap_on_a_mesh_that_misses_the_band_edges_eV": 5.18}}, {"height_ang": -3.93, "segregation_energy_eV": {"r2SCAN": 0.093}, "r2SCAN": {"without_the_guest": {"stacking": "cubic", "neighbours_ang": "4 N at 1.563", "bader_charge_e": 2.26}, "neighbours_ang": "4 N at 1.755", "move_off_the_site_ang": 0.0, "bader_charge_e": 2.2, "gap_on_a_mesh_that_misses_the_band_edges_eV": 4.87}}, {"height_ang": -10.18, "segregation_energy_eV": {"r2SCAN": 0.083}, "r2SCAN": {"without_the_guest": {"stacking": "cubic", "neighbours_ang": "4 N at 1.563", "bader_charge_e": 2.26}, "neighbours_ang": "4 N at 1.755", "move_off_the_site_ang": 0.01, "bader_charge_e": 2.2, "gap_on_a_mesh_that_misses_the_band_edges_eV": 4.69}}, {"height_ang": 10.7, "role": "the reference", "stands_at_eV": 0.0, "r2SCAN": {"without_the_guest": {"stacking": "cubic", "neighbours_ang": "4 N at 1.563", "bader_charge_e": 2.26}, "neighbours_ang": "4 N at 1.755", "move_off_the_site_ang": 0.01, "bader_charge_e": 2.2, "gap_on_a_mesh_that_misses_the_band_edges_eV": 4.71}}], "clean_fault_r2SCAN": {"energy_mJ_per_m2": 208, "expansion_along_the_normal_ang": 0.037, "volume_for_each_site_ang3": 5.89}, "perfect_crystal_r2SCAN": {"space_group": "F-43m (216)", "unstrained_cell_to_which_the_indices_refer": {"a_ang": 3.61, "b_ang": 3.61, "c_ang": 3.61, "alpha": 90.0, "beta": 90.0, "gamma": 90.0}, "bulk_modulus_at_fixed_shape_and_sites_GPa": 391, "unstrained_gap_eV": 5.0}, "structures_r2SCAN": {"about": "The atoms are those nearest the guest, in Å from it, with z along the fault's normal.", "cell_ang": [[7.657, -4.421, 0.0], [0.0, 8.842, 0.0], [0.0, 0.0, 22.962]], "at_a_height_of_0.26_ang": ["Ge 0.000 0.000 0.000", "N -1.437 -0.830 -0.590", "N 0.000 1.659 -0.590", "N 1.437 -0.830 -0.590", "N 0.000 0.000 1.765", "N 0.000 0.000 -2.611", "B 1.299 2.272 0.001", "B 2.617 -0.011 0.001", "B -1.318 -2.261 0.001", "B 1.318 -2.261 0.001", "B -2.617 -0.011 0.001", "B -1.299 2.272 0.001", "B -1.307 -0.755 2.167", "B 0.000 1.509 2.167", "B 1.307 -0.755 2.167", "B -1.319 -0.761 -2.159", "B 0.000 1.523 -2.159", "B 1.319 -0.761 -2.159"], "at_the_reference": ["Ge 0.000 0.000 0.000", "N 1.431 0.826 -0.591", "N 0.000 -1.653 -0.591", "N -1.431 0.826 -0.591", "N 0.000 0.000 1.756", "B 1.314 2.263 -0.006", "B 2.616 0.006 -0.006", "B -1.303 -2.269 -0.006", "B 1.303 -2.269 -0.006", "B -2.616 0.006 -0.006", "B -1.314 2.263 -0.006", "B -1.307 -0.754 2.149", "B 1.307 -0.754 2.149", "B 0.000 1.509 2.149", "B 1.313 0.758 -2.151", "B 0.000 -1.516 -2.151", "B -1.313 0.758 -2.151"]}, "run_times": ["r²SCAN relaxation of the perfect crystal, in the DFT code (2 atoms): 6 s on 8 vCPUs (AMD EPYC).", "r²SCAN relaxation of a fault, with single points of it and of the perfect crystal, in the DFT code, 2 runs (22 to 46 atoms): 34 to 106 s each on 16 vCPUs (AMD EPYC).", "a search of a guest's sites and forms on the learned potential PET-MAD (264 atoms): 213 s on 16 vCPUs (Intel Xeon).", "r²SCAN runs of the wide cell without a guest, in the DFT code, 2 runs (264 atoms): 66 to 75 s each on 16 vCPUs (AMD EPYC, Intel Xeon).", "r²SCAN relaxation and single point of a guest at one site, in the DFT code, 6 runs (264 atoms): 231 to 690 s each on 16 vCPUs (AMD EPYC, Intel Xeon).", "HSE06 single points on r²SCAN's structures, in the DFT code (264 atoms): 52 s on one H100.", "PBEsol search for the perfect crystal's volume, in the DFT code (2 atoms): 4 s on 8 vCPUs (AMD EPYC).", "PBEsol single points on r²SCAN's structures, in the DFT code, 3 runs (264 atoms): 145 to 184 s each on 16 vCPUs (AMD EPYC 9755, Intel Xeon)."]}